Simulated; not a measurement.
{"formula": "La2Ga2Sn", "space_group": "Cmcm", "property": "plasma frequency and Fermi velocity", "method": {"name": "r²SCAN", "program": "The DFT code and BoltzTraP2 26.3.1", "known_error": "In our tests on 28 metals, its plasma frequencies missed the measured ones by 13% in the median and were mostly too high, most of all in the magnets Fe and FeSn, at 1.7 and 2.6 times the measured."}, "notes": ["BoltzTraP2 interpolated the bands from 540 irreducible k-points. The sums over the Fermi surface are at 300 K, without spin–orbit coupling. The plasma frequency is Drude's, unscreened. All electrons are taken to have one mean free path λ, which isn't calculated. Correlations that make electrons heavier are left out.", "These are the figures of the magnetic order that is given, and can change much with that order.", "The remaining notes are on the crystal's structure and ground state.", "r²SCAN can give a metal moments that are too large, or that the real one lacks, and can choose the wrong order."], "caution": "The crystal's structure or ground state is in some doubt; see the notes after the results.", "values": {"plasma_frequency_eV": 2.45, "rms_fermi_velocity_1e5_m_per_s": 4.28, "resistivity_times_mean_free_path_1e-16_ohm_m2": 36.0, "lowest_plasma_frequency_eV": 0.88, "highest_plasma_frequency_eV": 3.15, "resistivity_times_mean_free_path_along_best_axis_1e-16_ohm_m2": 21.8, "resistivity_times_mean_free_path_along_worst_axis_1e-16_ohm_m2": 264}, "structure": {"cell": {"a": 4.442, "b": 27.102, "c": 4.506}, "sites": [["La", "4c", 0, 0.0683, 0.25], ["La", "4c", 0, 0.7024, 0.25], ["Ga", "4c", 0, 0.388, 0.25], ["Ga", "4c", 0, 0.4783, 0.25], ["Sn", "4c", 0, 0.8296, 0.25]], "relaxed_in": "r²SCAN", "starting_structure": "a guess, made by putting other elements into a structure that a learned potential had relaxed, and scaling its cell"}, "ground_state": {"method": "r²SCAN", "program": "dft", "energy_above_hull_meV_per_atom": 20, "magnetic_order": "antiferromagnetic", "kind_of_order_is_decided_in_this_method": false}, "notes_on_the_results": {"notes": ["The plasma frequency is 3.15 eV along a, 2.72 along c and 0.88 along b, with a root mean square of 2.45. On their own k-mesh, these sums have 0.34 states per eV and atom at the Fermi level.", "The resistivity times λ is 21.8 × 10⁻¹⁶ Ω m² along a, 29.7 along c and 264 along b, with a harmonic mean of 36.0.", "The remaining notes are on the crystal's structure and ground state.", "The magnetic order is undecided, since the lowest states are too close to rank with confidence."]}, "run_times": {"this_property": ["r²SCAN single point with band energies, 7 runs (20 atoms, 216 k-points, spin-polarised): from 60 s (bands at 45 k-points) to 5.1 min (bands at 540 k-points) on 16 vCPUs (AMD EPYC), summing to 23 min.", "BoltzTraP2, band interpolation and Boltzmann transport, 4 runs (20 atoms, 20 bands): from 2 s (94 irreducible k-points) to 4 s (540 irreducible k-points) on 4 vCPUs (AMD EPYC), summing to 12 s.", "Together these used 6.3 vCPU-hours."]}}